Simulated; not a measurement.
{"series": "Selective deposition: Ru(EtCp)(dmpd) [(2,4-dimethylpentadienyl)(ethylcyclopentadienyl)ruthenium] on a layer of aniline on each surface", "what_changes": "the surface", "about": "These values are gathered from the members' own records, and the series may have further members that aren't given here. A pair of members is compared in the methods that have both. The methods disagree on it if two put it in opposite orders, each by more than any stated margin, and it's otherwise too close to tell if one is within that margin. Signs are counted likewise. A percentage is null where the mean size is within the margin. Agreement between methods doesn't show that they're right.", "quantities": [{"quantity": "the whole precursor's adsorption energy on the full layer, in eV", "methods_and_checks": ["Plane-wave PAW DFT on slabs in the DFT code. Learned potentials proposed the structures, r²SCAN+rVV10 converged them, and any other method is a single point on those. Energies have no zero-point terms. Each member has the fastest of its searched reactions, by transition-state theory at 250 °C and 10 Pa, so the sort can change along the series. A product can fall back until its by-product leaves, or until a further step uses it up, which is assumed to take a second. An H atom that splits off an arriving molecule on a metal is assumed not to return. The layer is one packing in a small periodic cell, on an ideal slab, and a missing molecule repeats in every cell. A real layer has a range of gaps, and boundaries and dirt, and can spread aside to make room. A co-reactant can also change it, as by hydrolysing a silane's remaining ligands. So these numbers don't say whether a real film grows. No barrier in a layer has been checked against a measurement. Forty cases on layers were searched again, from another seed and with twice the effort. In r²SCAN+rVV10, 76 bound states moved by 0.06 eV on average (5% of the binding), and three were lower by 0.2 to 0.9 eV. 126 reactions' tops moved by 0.15 eV (13% of their mean distance from the gas's level): 12 were lower by 0.2 to 1.3 eV, and 14 higher by 0.2 to 1.0. So the fastest rate at 250 °C moved over a hundredfold on 17 of 75 faces. Both searches share their potentials and their rules for sites, and can miss the same path. These are calculated steps on ideal slabs, and no forecast of whether or where a film grows, even where the methods agree. A rule that we built on such steps called 22 of 50 published cases of selective deposition rightly (44%), where always saying “no selectivity” gets 25."], "members": [{"member": "bare Ru(0001)", "r²SCAN+rVV10": -1.09, "rev-vdW-DF2": -0.9, "optB88-vdW": -1.14}]}, {"quantity": "the energy of the fastest reaction's top on the full layer, from the reactants, in eV"}, {"quantity": "the whole precursor's adsorption energy on the layer with one molecule missing, in eV", "methods_and_checks": ["Plane-wave PAW DFT on slabs in the DFT code. Learned potentials proposed the structures, r²SCAN+rVV10 converged them, and any other method is a single point on those. Energies have no zero-point terms. Each member has the fastest of its searched reactions, by transition-state theory at 250 °C and 10 Pa, so the sort can change along the series. A product can fall back until its by-product leaves, or until a further step uses it up, which is assumed to take a second. An H atom that splits off an arriving molecule on a metal is assumed not to return. The layer is one packing in a small periodic cell, on an ideal slab, and a missing molecule repeats in every cell. A real layer has a range of gaps, and boundaries and dirt, and can spread aside to make room. A co-reactant can also change it, as by hydrolysing a silane's remaining ligands. So these numbers don't say whether a real film grows. No barrier in a layer has been checked against a measurement. Forty cases on layers were searched again, from another seed and with twice the effort. In r²SCAN+rVV10, 76 bound states moved by 0.06 eV on average (5% of the binding), and three were lower by 0.2 to 0.9 eV. 126 reactions' tops moved by 0.15 eV (13% of their mean distance from the gas's level): 12 were lower by 0.2 to 1.3 eV, and 14 higher by 0.2 to 1.0. So the fastest rate at 250 °C moved over a hundredfold on 17 of 75 faces. Both searches share their potentials and their rules for sites, and can miss the same path. These are calculated steps on ideal slabs, and no forecast of whether or where a film grows, even where the methods agree. A rule that we built on such steps called 22 of 50 published cases of selective deposition rightly (44%), where always saying “no selectivity” gets 25."], "members": [{"member": "bare Ru(0001)", "r²SCAN+rVV10": -1.43, "rev-vdW-DF2": -1.06, "optB88-vdW": -1.13}]}, {"quantity": "the energy of the fastest reaction's top on the layer with one molecule missing, from the reactants, in eV"}]}